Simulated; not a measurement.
{"material": "P2₁2₁2₁ GeF₂(100) on R-3c CaCO₃(10-14)", "family": "junctions of semiconductors and insulators", "design": {"substrate": "CaCO3", "film": "GeF2", "fit": 1}, "method": "One abrupt interface between two stoichiometric slabs in vacuum, at 0 K, with the film strained to the substrate. Indices are on the axes of each space group's standard setting. Each crystal was relaxed beforehand in r²SCAN+rVV10 in VASP. The learned potential PET-MAD ranked its faces and endings, and with D3 chose the arrangement, and but for magnetic metals and some other magnets set the film's thinning and inner displacements and each slab's far face, which DFT holds as they are. r²SCAN+rVV10 in our DFT code (PAW, 480 eV, dipole correction) relaxed up to 6 Å on each side of the interface, and the same atoms of each slab alone, for up to three pairs of endings. The values are those of the pair with the highest work of separation less the cost of its two cuts, which is the potential's less what the bare slabs gain in DFT. Band edges are those of the unstrained bulk crystals in HSE06, plus any spin–orbit shift from r²SCAN in VASP, lined up by the atoms' potentials in each slab's middle, and followed to the interface along any field there.", "check_against_measurements": {"summary": "The valence offsets were compared with published measurements on 103 pairs, whatever face was measured, and the conduction offsets on 40, many of them derived from measured gaps. They were 0.91 and 0.93 eV off (root mean square). Half of the valence offsets were within 0.38 eV, but 19 missed by over 1 eV, and the worst by 3.9 eV. Sorted afterwards, those with a face that is said to be made neutral by a partly filled plane, or with a warning of a field, did no better than predicting no change, and those with a gap of over 6 eV were about 1.2 eV off. The work and the dipole are unchecked. About a fifth of the library was added after this comparison: most of its magnets, ordered alloys and semimetals, every crystal of over 24 atoms, and those with Pr, Nd or a noble gas.", "properties": {"valence offset": {"bar": "missed, with a mean error in a change of 0.92 eV, against a bar of 0.35 and 1.76 for predicting no change", "least_change_taken_as_resolved": "0.95 eV"}, "conduction offset": {"bar": "missed, with a mean error in a change of 0.70 eV, against a bar of 0.35 and 1.42 for predicting no change", "least_change_taken_as_resolved": "0.95 eV"}}}, "known_limit": "Our DFT code often warns that a k-mesh, which is shifted off Γ, lacks the crystal's symmetry. For 107 bulk crystals with that warning, the HSE06 gaps were within 0.1 eV of VASP's. Its effect on the slabs is untested.", "warnings": ["Nothing tests how far the two crystals would react in time, or whether this interface could be grown. Other faces, endings or oxygen contents can give very different values."], "caution": "Some of these results are doubtful; see the notes after them.", "substrate": {"formula": "CaCO3", "space_group": "R-3c", "lattice_lengths_A": [5.006, 5.006, 16.782], "face": "(10-14)", "cells_in_the_ending": 1, "outer_planes_before_relaxing": "O₂, Ca₂C₂O₂ at 0.8 Å, O₂ at 1.6 Å", "on_the_relaxed_bare_face": "each element's outermost atom lies at a depth of 0.0 Å for O, 0.7 Å for C and 0.8 Å for Ca", "hse06_gap_eV": 7.13, "r2scan_rvv10_gap_without_spin_orbit_coupling_eV": 5.76, "spin_orbit_coupling_included": false, "bare_ionisation_energy_eV": 7.49, "bare_electron_affinity_eV": 0.36}, "film": {"formula": "GeF2", "space_group": "P2_12_12_1", "lattice_lengths_A": [4.41, 5.09, 7.952], "face": "(100)", "cells_in_the_ending": 1, "outer_planes_before_relaxing": "Ge, F₂ at 0.9 Å, F₂ at 1.4 Å, Ge₂ at 2.2 Å", "on_the_relaxed_bare_face": "each element's outermost atom lies at a depth of 0.0 Å for Ge and 0.6 Å for F", "note": "The lattice lengths are the unstrained crystal's, and the bare levels the strained film's.", "hse06_gap_eV": 5.14, "r2scan_rvv10_gap_without_spin_orbit_coupling_eV": 4.42, "spin_orbit_coupling_included": true, "bare_ionisation_energy_eV": 7.01, "bare_electron_affinity_eV": 1.87}, "fit": "1 cell of GeF₂(100) on 1 of CaCO₃(10-14), with [010] along [1-210], in 40.3 Å² and 114 atoms; the film is strained by +1.2% and −1.7% in the plane and +1.0% along its normal", "values": {"valence_offset_eV": 0.55, "conduction_offset_eV": -1.44, "work_of_separation_J_per_m2": 0.55, "shortest_distance_across_A": 2.02, "interface_dipole_eV": 0.07, "alignment": "straddling (type I), with the lower conduction edge in GeF₂ and the higher valence edge in GeF₂"}, "standard_errors": {}, "definitions": {"valence_offset_eV": "The film's valence edge less the substrate's.", "conduction_offset_eV": "The film's conduction edge less the substrate's.", "work_of_separation_J_per_m2": "The energy to part the interface into two relaxed slabs, with the film still strained.", "shortest_distance_across_A": "The shortest distance between an atom of the substrate and one of the film.", "interface_dipole_eV": "How far joining raises the film's levels against the substrate's, from where a common vacuum level puts them."}, "search": ["the learned potential PET-MAD, with D3's dispersion, relaxed 32 placings, and has a work of separation of 0.52 J/m² for this one", "CaCO₃ ends, before relaxing and in one cell of its face, in O₂, Ca₂C₂O₂ at 0.8 Å, O₂ at 1.6 Å", "GeF₂ ends, before relaxing and in one cell of its face, in Ge, F₂ at 0.9 Å, F₂ at 1.4 Å, Ge₂ at 2.2 Å", "GeF₂ is chiral, and the search may have laid it in either hand"], "other_endings": [], "bonding": "shortest distance across 2.02 Å (Ge–O, the film's atom first); contacts within 1.17 times their covalent radii and 0.7 Å of both atoms' shortest: Ge–O 2.5 per nm² at 2.02 Å, F–Ca 5.0 per nm² at 2.36–2.48 Å", "structure": {"cell_A": [[5.006, 0.0, 0.0], [0.0, 8.044, 0.0], [0.0, 0.0, 51.84]], "symbols": "O O Ca Ca C C O O O O O O Ca Ca C C O O O O O O Ca Ca C C O O O O O O Ca Ca C C O O O O O O Ca Ca C C O O O O O O Ca Ca C C O O O O Ge F F F F Ge Ge F F F F Ge Ge F F F F Ge Ge F F F F Ge Ge F F F F Ge Ge F F F F Ge Ge F F F F Ge Ge F F F F Ge Ge F F F F Ge", "substrate_atoms": 60, "positions_from_the_learned_potential_A": [[4.18, 1.81, 6.7], [0.81, 5.83, 6.7], [2.48, 4.45, 7.45], [2.52, 0.43, 7.45], [0.02, 6.56, 7.37], [4.97, 2.53, 7.37], [3.74, 6.44, 7.28], [1.25, 2.42, 7.27], [0.5, 7.47, 8.17], [4.49, 3.44, 8.17], [1.89, 4.85, 9.64], [3.11, 0.83, 9.65], [0.0, 7.7, 10.42], [5.0, 3.68, 10.42], [2.49, 1.65, 10.42], [2.51, 5.67, 10.43], [1.21, 1.68, 10.43], [3.79, 5.7, 10.43], [3.16, 2.43, 11.2], [1.84, 6.45, 11.2], [4.36, 7.95, 12.67], [0.65, 3.93, 12.67], [2.5, 2.72, 13.45], [2.5, 6.74, 13.45], [0.0, 4.73, 13.45], [0.0, 0.71, 13.45], [3.72, 4.73, 13.45], [1.29, 0.71, 13.45], [0.65, 5.53, 14.22], [4.36, 1.51, 14.22], [1.86, 3.02, 15.68], [3.15, 7.04, 15.68], [0.0, 5.84, 16.46], [0.0, 1.81, 16.46], [2.5, 7.85, 16.46], [2.5, 3.82, 16.46], [1.21, 7.85, 16.46], [3.79, 3.82, 16.46], [3.15, 0.61, 17.24], [1.86, 4.63, 17.24], [4.32, 6.15, 18.74], [0.67, 2.08, 18.71], [2.53, 0.82, 19.47], [2.5, 4.87, 19.47], [0.0, 2.86, 19.48], [0.01, 6.92, 19.5], [3.72, 2.85, 19.47], [1.29, 6.89, 19.41], [0.63, 3.67, 20.27], [4.43, 7.71, 20.32], [1.88, 1.18, 21.69], [3.05, 5.0, 21.78], [0.07, 4.06, 22.46], [0.03, 8.02, 22.66], [2.45, 6.02, 22.34], [2.5, 1.89, 22.52], [1.17, 6.08, 22.21], [3.77, 2.0, 22.56], [3.09, 6.88, 22.99], [1.77, 2.55, 23.4], [0.43, 6.58, 45.14], [4.07, 5.43, 44.6], [2.27, 3.49, 44.12], [4.8, 7.91, 44.1], [1.55, 6.02, 43.67], [2.84, 0.84, 42.87], [2.88, 4.69, 42.98], [4.11, 2.11, 42.26], [0.84, 4.1, 41.75], [3.39, 7.7, 41.57], [1.62, 1.6, 41.39], [0.3, 6.78, 40.44], [0.33, 2.77, 40.63], [4.1, 5.5, 39.81], [2.34, 3.49, 39.49], [4.81, 7.92, 39.07], [1.59, 5.97, 38.95], [2.82, 0.7, 38.21], [2.77, 4.72, 38.2], [3.99, 1.96, 37.46], [0.77, 3.92, 37.33], [3.28, 7.58, 36.85], [1.49, 1.48, 36.72], [0.25, 6.76, 35.98], [0.32, 2.75, 35.98], [4.1, 5.49, 35.23], [2.31, 3.57, 35.12], [4.81, 7.92, 34.61], [1.59, 5.97, 34.5], [2.82, 0.7, 33.75], [2.77, 4.72, 33.75], [3.99, 1.96, 33.01], [0.77, 3.92, 32.88], [3.28, 7.58, 32.39], [1.49, 1.48, 32.27], [0.25, 6.76, 31.52], [0.32, 2.75, 31.53], [4.1, 5.49, 30.78], [2.32, 3.51, 30.55], [4.88, 7.99, 30.21], [1.55, 5.93, 29.92], [2.87, 0.6, 29.08], [2.77, 4.71, 29.23], [3.78, 2.11, 28.6], [0.87, 3.77, 28.2], [3.67, 7.82, 27.54], [1.28, 1.17, 27.77], [0.04, 6.7, 26.49], [0.34, 2.56, 26.93], [3.59, 5.76, 25.95], [2.28, 2.9, 26.11], [5.0, 7.84, 25.02], [1.15, 4.67, 24.6], [2.79, 3.83, 24.59]], "relaxed_positions_A": [[4.18, 1.81, 6.7], [0.81, 5.83, 6.7], [2.48, 4.45, 7.45], [2.52, 0.43, 7.45], [0.02, 6.56, 7.37], [4.97, 2.53, 7.37], [3.74, 6.44, 7.28], [1.25, 2.42, 7.27], [0.5, 7.47, 8.17], [4.49, 3.44, 8.17], [1.89, 4.85, 9.64], [3.11, 0.83, 9.65], [0.0, 7.7, 10.42], [5.0, 3.68, 10.42], [2.49, 1.65, 10.42], [2.51, 5.67, 10.43], [1.21, 1.68, 10.43], [3.79, 5.7, 10.43], [3.16, 2.43, 11.2], [1.84, 6.45, 11.2], [4.36, 7.95, 12.67], [0.65, 3.93, 12.67], [2.5, 2.72, 13.45], [2.5, 6.74, 13.45], [0.0, 4.73, 13.45], [0.0, 0.71, 13.45], [3.72, 4.73, 13.45], [1.29, 0.71, 13.45], [0.65, 5.53, 14.22], [4.36, 1.51, 14.22], [1.86, 3.02, 15.68], [3.15, 7.04, 15.68], [0.0, 5.84, 16.46], [0.0, 1.81, 16.46], [2.5, 7.85, 16.46], [2.5, 3.82, 16.46], [1.21, 7.85, 16.46], [3.79, 3.82, 16.46], [3.15, 0.61, 17.24], [1.86, 4.63, 17.24], [4.31, 6.15, 18.73], [0.67, 2.09, 18.71], [2.53, 0.82, 19.47], [2.49, 4.87, 19.48], [-0.01, 2.87, 19.48], [0.0, 6.93, 19.49], [3.72, 2.85, 19.46], [1.28, 6.9, 19.4], [0.62, 3.67, 20.26], [4.43, 7.72, 20.31], [1.84, 1.2, 21.68], [3.04, 5.01, 21.79], [0.06, 4.07, 22.46], [0.01, 8.03, 22.65], [2.42, 6.03, 22.33], [2.48, 1.91, 22.51], [1.14, 6.09, 22.19], [3.75, 2.01, 22.54], [3.06, 6.9, 22.97], [1.75, 2.56, 23.41], [0.46, 6.55, 44.95], [4.09, 5.4, 44.4], [2.29, 3.46, 43.92], [4.82, 7.88, 43.91], [1.57, 5.98, 43.48], [2.87, 0.8, 42.68], [2.9, 4.66, 42.79], [4.13, 2.07, 42.07], [0.87, 4.07, 41.56], [3.41, 7.67, 41.38], [1.64, 1.56, 41.2], [0.33, 6.74, 40.24], [0.35, 2.73, 40.44], [4.12, 5.47, 39.62], [2.36, 3.46, 39.3], [4.83, 7.89, 38.88], [1.61, 5.94, 38.76], [2.84, 0.67, 38.01], [2.79, 4.69, 38.01], [4.01, 1.93, 37.27], [0.79, 3.89, 37.14], [3.3, 7.54, 36.65], [1.51, 1.45, 36.53], [0.27, 6.73, 35.79], [0.34, 2.71, 35.79], [4.12, 5.46, 35.04], [2.33, 3.54, 34.93], [4.83, 7.89, 34.42], [1.61, 5.94, 34.3], [2.84, 0.67, 33.56], [2.79, 4.69, 33.56], [4.01, 1.93, 32.82], [0.79, 3.89, 32.68], [3.3, 7.54, 32.2], [1.51, 1.45, 32.08], [0.27, 6.73, 31.33], [0.34, 2.71, 31.34], [4.12, 5.46, 30.59], [2.31, 3.5, 30.44], [4.87, 7.97, 30.01], [1.57, 5.94, 29.79], [2.92, 0.59, 29.03], [2.75, 4.67, 29.08], [3.83, 2.11, 28.51], [0.85, 3.8, 28.16], [3.65, 7.8, 27.49], [1.28, 1.2, 27.7], [0.08, 6.7, 26.48], [0.34, 2.57, 26.88], [3.65, 5.72, 25.98], [2.3, 2.94, 26.11], [5.01, 7.82, 25.0], [1.16, 4.71, 24.59], [2.79, 3.84, 24.57]], "largest_force_eV_per_A": 0.161}, "notes_on_the_results": {"warnings": ["The joined cell has rearranged, moving an atom of F in GeF₂ by 1.5 Å, and another search could end elsewhere.", "The crystals have begun to react or mix, and the values include that. These atoms have lost at least half of their shortest bonds to their own crystal, and are bonded to the other: 1 F of GeF₂ (from Ge to Ca)."]}, "run_times": ["structure search with the learned potential PET-MAD and D3 (114 atoms): 513 s on 16 vCPUs (AMD EPYC).", "r²SCAN+rVV10 potentials and edges of a bulk crystal in our DFT code, 2 runs (10 to 12 atoms): 6 to 12 s each on 16 vCPUs (AMD EPYC, Intel Xeon).", "HSE06 band edges of a bulk crystal in our DFT code, 2 runs (10 to 12 atoms): 6 to 11 s each on 16 vCPUs (AMD EPYC).", "r²SCAN+rVV10 relaxation of a slab in our DFT code, 3 runs (54 to 114 atoms): 46 to 506 s each on 16 vCPUs (Intel Xeon).", "r²SCAN+rVV10 single point of a slab in our DFT code, 3 runs (54 to 114 atoms): 33 to 94 s each on 16 vCPUs (AMD EPYC, Intel Xeon)."]}